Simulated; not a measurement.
{"property": "ideal tensile strength", "host": "Pd", "host_structure": "fcc", "load": "tension along [1 1 1]", "series": ["Ideal strengths of fcc Pd", "The ideal strength of fcc crystals in tension along [1 1 1]"], "definition": "The crystal is stretched along [1 1 1], which is z, with its atoms and the other five stresses relaxed. The x axis is along [1 -1 0]. The ideal strength is the first peak of the true stress against the engineering strain, along a path that keeps the cell's periodicity and the symmetry that the load leaves. It is an upper bound for a crystal with no defects, and real ones usually fail far below it.", "method": "r²SCAN, PBEsol and RPBE each relaxed the crystal and followed its own path, in VASP 6.6.1 (a patched build), in a cell of 1 atom with 19,683 k-points and Methfessel–Paxton smearing of 0.16 eV. All values are from plane waves to 600 eV and the PAW dataset Pd_sv_GW. Stresses were corrected for the basis's Pulay stress. An optimiser of ours relaxed whatever the load's symmetry leaves free, until what was left should change the stress by about 1% or 0.02 GPa, though a point, even the peak, can be some 6% high where the crystal is about to give way. The highest point was then nudged, within that symmetry, and relaxed again more tightly. A fall of under 2% or 0.12 GPa isn't counted as a peak. The peak is the highest calculated point, so its strain can be off by half a step, and its stress can be about 2% low. The runs had no spin, and at the highest stress a start from parallel moments found no lower state. r²SCAN's path was tested near its highest stress, and further back if it was unstable there. The test took the phonons by finite displacements (Phonopy), at the 32 wavevectors of a supercell of 32 atoms with 216 k-points, and long waves in every direction from the elastic constants under that stress. It misses instabilities at other wavevectors, and any that has healed by that strain. Wavevectors are in the conventional cell's reciprocal vectors. There is no spin–orbit coupling, zero-point motion or temperature.", "known_errors": "On the cases calculated so far, the main method missed its check against published measurements, most of them taken from abstracts or at second hand: the limit in tension should be at least the strength of the best whiskers, nanowires and sheets, and was 2.4 times that at the median of 31 axes. But it was over 10% below in 5, mostly fcc metals along [1 1 0], whose measurements are themselves doubtful. Over all, the order was right in 84% of the pairs whose measurements differ by over 30%. In a sample of cases, a finer k-mesh with less smearing moved most peaks by under 1%, but several metals' by up to 7%. Where a curve pauses, the mesh can also decide whether that pause counts as the first peak, and so change the value severalfold. Single points in a second code, our DFT code, on the same structures gave most peak stresses within 2%, and all over 1 GPa within 6%. A metal's first slope is less certain than its peak. ", "doubts": ["r²SCAN gives the unstrained Pd moments of up to 0.46 μB, which lower it by 13 meV an atom. It isn't a ferromagnet, so that was taken as the functional's error, and its own atoms were given no moments."], "peak_stress_GPa": {"r2SCAN": 22.7, "PBEsol": 26.5, "RPBE": 18.9}, "agreement": "The methods span 7.6 GPa, or 33% of their mean size.", "strain_at_the_peak_percent": {"r2SCAN": 27.5, "PBEsol": 27.5, "RPBE": 25.0}, "how_the_path_ends": {"r2SCAN, PBEsol and RPBE": "The stress passes through a smooth peak."}, "earlier_instability": "In r²SCAN the path becomes unstable at about 8.0% strain and 11.9 GPa, which is 52% of its highest stress, by a long elastic wave that runs along about (0.5, 0.9, 0) in x, y and z and moves the atoms along (0.1, 0, 1). Beyond that the crystal would leave this path. It may fail there, or turn into a less symmetric form that carries more, which wasn't followed.", "peak_stress_over_modulus_under_this_load_r2SCAN": 0.141, "unstrained_crystal": {"space_group": "Fm-3m (225)", "conventional_cell_to_which_the_indices_refer": {"r2SCAN": {"a_ang": 3.91}, "PBEsol": {"a_ang": 3.876}, "RPBE": {"a_ang": 3.979}}, "modulus_under_this_load_from_the_elastic_constants_r2SCAN_GPa": 162, "the_same_from_a_parabola_through_the_path's_first_three_points_r2SCAN_GPa": 159, "structure_r2SCAN": {"cell_ang": [[-1.382, -0.798, 2.257], [1.382, -0.798, 2.257], [0.0, 1.596, 2.257]], "atoms_ang": ["Pd 0.000 0.000 0.000"]}}, "path_r2SCAN": {"columns": ["strain_percent", "stress_GPa", "energy_meV_per_atom", "volume_change_percent", "strain_along_x_percent", "strain_along_y_percent", "the_Pd–Pd_bond_that_stretches_most_ang"], "rows": ["0.0 | 0.0 | 0.0 | 0.0 | 0.0 | 0.0 | 2.765", "1.0 | 1.59 | 0.8 | 0.3 | -0.3 | -0.3 | 2.78", "2.5 | 3.92 | 4.6 | 0.8 | -0.8 | -0.8 | 2.804", "5.0 | 7.7 | 18.1 | 1.9 | -1.5 | -1.5 | 2.845", "7.5 | 11.2 | 39.8 | 3.2 | -2.0 | -2.0 | 2.887", "10.0 | 14.3 | 68.7 | 4.6 | -2.5 | -2.5 | 2.931", "12.5 | 16.9 | 103.6 | 6.3 | -2.8 | -2.8 | 2.976", "15.0 | 18.9 | 143.3 | 7.9 | -3.1 | -3.1 | 3.022", "17.5 | 20.4 | 186.6 | 9.7 | -3.4 | -3.4 | 3.068", "18.8 | 21.0 | 209.3 | 10.6 | -3.5 | -3.5 | 3.092", "20.0 | 21.5 | 232.6 | 11.5 | -3.6 | -3.6 | 3.115", "22.5 | 22.2 | 280.3 | 13.3 | -3.8 | -3.8 | 3.163", "25.0 | 22.6 | 328.9 | 15.3 | -4.0 | -4.0 | 3.211", "27.5 | 22.7 | 377.9 | 17.3 | -4.1 | -4.1 | 3.26", "30.0 | 22.6 | 426.9 | 19.3 | -4.2 | -4.2 | 3.309", "32.5 | 22.4 | 475.3 | 21.4 | -4.3 | -4.3 | 3.359", "35.0 | 21.9 | 523.0 | 23.4 | -4.4 | -4.4 | 3.408"]}, "tests_of_stability_r2SCAN": {"columns": ["strain_percent", "lowest_phonon", "stiffness_of_the_softest_long_wave_GPa"], "rows": ["5.0 | 2.41 THz at q = (0, 0.5, -0.5) | 9.4", "7.5 | 2.08 THz at q = (0.5, 0.5, 0.5) | 1.4", "10.0 | 1.70 THz at q = (0, 0.5, -0.5) | -5.1", "15.0 | 0.29i THz at q = (0, 0.5, -0.5) | -14.5", "22.5 | 1.92i THz at q = (0, 0.5, -0.5) | -22.2"]}, "path_PBEsol_strain_percent_and_stress_GPa": "0.0 0.03; 1.0 1.94; 2.5 4.75; 5.0 9.17; 7.5 13.3; 10.0 16.8; 12.5 19.8; 15.0 22.2; 17.5 24.0; 20.0 25.2; 22.5 26.0; 25.0 26.4; 27.5 26.5; 30.0 26.3; 32.5 25.8", "path_RPBE_strain_percent_and_stress_GPa": "0.0 -0.01; 1.0 1.44; 2.5 3.54; 5.0 6.82; 7.5 9.84; 10.0 12.4; 12.5 14.5; 15.0 16.2; 17.5 17.4; 20.0 18.2; 22.5 18.7; 25.0 18.9; 27.5 18.8; 30.0 18.6; 32.5 18.2", "at_the_highest_stress_r2SCAN": {"space_group": "R-3m (166)", "stresses_xx_yy_zz_yz_xz_xy_GPa_tension_positive": [0.01, 0.01, 22.7, 0.0, 0.0, 0.0], "bonds_in_the_cell_with_their_lengths_unstrained_and_here_ang": ["3 Pd–Pd: 2.76 to 3.26", "3 Pd–Pd: 2.76 to 2.65"], "structure": {"cell_ang": [[-1.326, -0.766, 2.878], [1.326, -0.766, 2.878], [0.0, 1.531, 2.878]], "atoms_ang": ["Pd 0.000 0.000 0.000"]}}, "run_times": ["r²SCAN relaxation of the crystal, in VASP (1 atoms): 197 s on 16 vCPUs (AMD EPYC).", "r²SCAN relaxations along the path, in VASP, 2 runs (1 atoms): 240 to 1,222 s each on 16 vCPUs (AMD EPYC, Intel Xeon).", "r²SCAN single point at the peak, and a trial of moments, in VASP (1 atoms): 880 s on 16 vCPUs (AMD EPYC).", "r²SCAN phonons and stiffness of the unstrained crystal, in VASP (32 atoms): 3,140 s on 32 vCPUs (Intel Xeon).", "r²SCAN phonons and stiffness of the strained crystal, in VASP, 5 runs (32 atoms): 5,307 to 8,439 s each on 32 vCPUs (AMD EPYC, Intel Xeon).", "PBEsol relaxation of the crystal, in VASP (1 atoms): 32 s on 16 vCPUs (AMD EPYC).", "PBEsol relaxations along the path, in VASP (1 atoms): 600 s on 16 vCPUs (Intel Xeon).", "RPBE relaxation of the crystal, in VASP (1 atoms): 26 s on 16 vCPUs (AMD EPYC).", "RPBE relaxations along the path, in VASP (1 atoms): 631 s on 16 vCPUs (AMD EPYC)."]}